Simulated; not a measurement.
{"formula": "GdZr2F11", "space_group": "Ibam", "property": "Bader charges", "method": {"name": "r²SCAN, with Bader's analysis of the density", "program": "our DFT code", "known_error": "In our tests on over 100 crystals, our DFT code's and VASP's mean charges of an element differed by 0.01 e in the median, and by about 0.3 e at most, in perchlorates, where our DFT code's match a calculation with all the electrons."}, "notes": ["A Bader charge is not an oxidation state: in a salt it's usually smaller, and in an alloy it also counts how the atoms share the space.", "Our own script averages the atoms' charges, and gives any maximum of the density on a bond between two like atoms of a non-metal or metalloid to those atoms.", "The remaining notes are on the crystal's structure and ground state.", "The gap of a halide in r²SCAN is typically 25 to 35% too narrow, by our tests.", "r²SCAN can choose the wrong magnetic order, or give one to a crystal that really has none."], "caution": "The crystal's structure or ground state is in some doubt; see the notes after the results.", "structure": {"cell": {"a": 7.766, "b": 9.983, "c": 10.731}, "sites": [["Gd", "4a", 0, 0, 0.25], ["Zr", "8j", 0.1355, 0.3188, 0], ["F", "4d", 0.5, 0, 0], ["F", "8j", 0.129, 0.7181, 0], ["F", "16k", 0.1018, 0.1822, 0.1389], ["F", "16k", 0.2311, 0.0757, 0.3685]], "relaxed_in": "r²SCAN", "starting_structure": "a guess, made by putting other elements into another crystal's structure, and relaxing or resizing it with learned potentials"}, "values": {"mean_charges_e": {"Gd": 2.42, "Zr": 2.92, "F": -0.75}, "mean_basin_volumes_Å3": {"Gd": 13.9, "Zr": 9.7, "F": 14.7}}, "ground_state": {"method": "r²SCAN", "program": "our DFT code", "energy_above_hull_meV_per_atom": 9, "magnetic_order": "ferromagnetic", "kind_of_order_is_decided_in_this_method": false}, "notes_on_the_results": {"notes": ["The basins leave out 6% of the cell, where the density is under 0.001 electrons per bohr³.", "The remaining notes are on the crystal's structure and ground state.", "The magnetic order is undecided, since the lowest states are too close to rank with confidence."]}, "run_times": {"this_property": ["Our DFT code, r²SCAN single point with Bader charges (28 atoms, 96 k-points, spin-polarised): 60 s on 16 vCPUs (Intel Xeon)."]}}